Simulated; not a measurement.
{"formula": "BaCm(PO4)2", "space_group": "C2/c", "property": "orbital make-up of the electronic states", "method": {"name": "r²SCAN, with Löwdin's projections of the states", "program": "our DFT code", "known_error": "In our tests on 61 crystals, our DFT code and VASP agreed within 0.05 eV on a centre and 1 point on a share nine times in ten, but another choice of orbitals often changes a share by 10 to 60% of itself, and typically moves a centre by 0.1 eV, or by 0.3 for an early metal's d and 0.7 for a metal's p."}, "notes": ["Our DFT code projects the states on free atoms' orbitals, made orthogonal by Löwdin's method, and our own script averages over energy, so counts and shares are approximate.", "A shell's centre is the mean energy of the middle 80% of its filled states, over all its element's atoms, and its marks are the means around their 10% and 90% points. Its count includes its share of the bonds, so a formally empty shell has one too.", "What a shell has below the lowest energy that is counted, as in the 2s bands of N, O and F, is left out, so its count can be short.", "Energies are from the Fermi level, and states are counted down to −12 eV, or −17 for Ba 5p. A shell may have gaps between its marks, so its centre is a mean and needn't be a level. Weight in a distant band can pull a mark far out, and the centre too.", "In reality the 5f states of Cm are much changed by spin–orbit coupling and by correlation, which are left out, so their figures are only a rough guide.", "Densities of states are of both spins, and are converged to about 5%, except beside narrow peaks and in dips. Those at the Fermi level are averaged over about 0.1 eV, so beside a steep edge they take in its tail.", "The rest of the states lies in shells that aren't named, such as most elements' outer s, or in no orbital, as between the atoms. Most metals' empty p shells aren't projected on, so their neighbours' counts and shares take in part of that weight.", "The empty d shell of Ba is projected on for the shares, and not for the counts.", "The d shells of Ba and Cm are wide enough to take in part of the neighbours' states, so their weight in the filled states and at the Fermi level can be too high.", "These states are calculated without spin–orbit coupling, which would split Ba 5p.", "The remaining notes are on the crystal's structure and ground state.", "Nearly all the compounds of Cm from which the hull is built are copies of like elements' compounds, so a missing competing phase is likelier than usual.", "A partly filled 5f shell has several states in r²SCAN, and a calculation can end in one that is up to 0.1 eV per atom above the lowest, with another gap and another ranking of the magnetic orders.", "The ground state's moments on curium are the spins alone, without the orbital moments that spin–orbit coupling brings. The real moments on curium, and their order, may be quite different, or they may vanish.", "r²SCAN can choose the wrong magnetic order in a metal."], "structure": {"cell": {"a": 12.684, "b": 5.38, "c": 9.513, "beta": 102.41}, "sites": [["Ba", "4c", 0.25, 0.25, 0], ["Cm", "4e", 0, 0.1811, 0.25], ["P", "8f", 0.0898, 0.2655, 0.6098], ["O", "8f", 0.0292, 0.1906, 0.9096], ["O", "8f", 0.1127, 0.4798, 0.1822], ["O", "8f", 0.1248, 0.2785, 0.4645], ["O", "8f", 0.1521, 0.0549, 0.7037]], "relaxed_in": "r²SCAN", "starting_structure": "a guess, made by putting other elements into another crystal's structure, with its cell estimated from like compounds, by learned potentials and a fit to DFT's volumes"}, "values": {"filled_shells": {"Ba 5p": {"electrons_per_atom": 6.0, "centre_eV": -10.24, "lower_mark_eV": -10.4, "upper_mark_eV": -9.3}, "Cm 6d": {"electrons_per_atom": 1.2, "centre_eV": -3.66, "lower_mark_eV": -6.2, "upper_mark_eV": -1.1}, "Cm 5f": {"electrons_per_atom": 6.9, "centre_eV": -1.47, "lower_mark_eV": -2.6, "upper_mark_eV": -0.5}, "P 3p": {"electrons_per_atom": 1.0, "centre_eV": -4.94, "lower_mark_eV": -5.5, "upper_mark_eV": -3.3}, "O 2p": {"electrons_per_atom": 5.0, "centre_eV": -2.63, "lower_mark_eV": -5.7, "upper_mark_eV": -0.5}}, "states_at_the_fermi_level_per_eV_per_atom": 0.44, "mean_states_per_eV_per_atom_in_ranges_from_the_fermi_level": {"−1.5 to 0 eV": 0.89, "−0.3 to 0 eV": 0.53, "0 to 0.3 eV": 0.28, "0 to 1.5 eV": 0.056}, "shares_at_the_fermi_level_percent": {"O 2p": 67, "Cm 5f": 29, "Cm 6d": 2, "Ba 5d": 1, "the rest": 2}, "states_at_the_fermi_level_per_eV_per_atom_of_its_element": {"Ba 5d": 0.027, "Cm 6d": 0.087, "Cm 5f": 1.55, "P 3p": 0.007, "O 2p": 0.44}}, "ground_state": {"method": "r²SCAN", "program": "our DFT code", "energy_above_hull_meV_per_atom": 75, "magnetic_order": "ferromagnetic"}, "notes_on_the_results": {"notes": ["Within 1.5 eV of the Fermi level the density of states, per eV and atom and averaged over about 0.1 eV, is highest (1.10) at −0.50 eV. Within 1.5 eV of the Fermi level it is lowest (0.000) at the upper end of that range.", "The remaining notes are on the crystal's structure and ground state.", "The ground state's Fermi level lies about 0.2 eV below a gap of about 3.5 eV, with 2 holes between them for every 24 atoms. r²SCAN puts the filled 5f levels of curium too high and the empty ones too low, which can close a gap, and then makes its magnetic order unreliable. Such salts are usually insulators, so the real crystal may well have a gap."]}, "run_times": {"this_property": ["Our DFT code, r²SCAN single point with density of states, 2 runs (24 atoms, 196 k-points, 1,183-point k-mesh for the density of states, spin-polarised): 4.4 to 5.2 min each on 16 vCPUs (Intel Xeon).", "Of these, the runs added for the analysis of the shells (methods run: r²SCAN) used 83 vCPU-minutes.", "Of these, the runs added for the analysis of the Fermi level (methods run: r²SCAN) used 70 vCPU-minutes.", "A calculation may also rest on runs that weren't added for it."]}}